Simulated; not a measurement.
{"formula": "YScI6", "space_group": "C2", "property": "effective masses", "method": {"name": "r²SCAN+rVV10 without spin–orbit coupling or phonons, as the bare bands' conductivity masses, averaged over each edge's carriers at 300 K", "program": "The DFT code and BoltzTraP2 26.3.1", "known_error": "In our tests against HSE06 with spin–orbit coupling, r²SCAN's mean masses were 8% off for the electrons of 12 semiconductors and 13% off for the holes of nine, which were mostly too light."}, "notes": ["The layers lie in the ab plane.", "A carrier's mass is the harmonic mean over directions.", "The distance to the next band is the least at one k-point, among the states within 0.1 eV of the edge.", "Spin–orbit coupling on its heavy atoms can change the masses markedly.", "Coordinates of k are in the reciprocal axes of the conventional cell.", "The remaining notes are on the crystal's structure and ground state.", "The gap of a halide in r²SCAN+rVV10 is typically 25 to 35% too narrow, by our tests.", "With spin–orbit coupling a gap in r²SCAN+rVV10 is usually too narrow, so it needn't be nearer the real one than the gap without."], "caution": "Some of these results are doubtful; see the notes after them.", "values": {"electron_mass_mₑ": 1.8, "electron_masses_by_direction_mₑ": {"at 14° from the normal to the bc plane": 1.5, "along b": 1.6, "at 14° from c": 2.5}, "electron_mass_within_layers_mₑ": 1.6, "electron_density_of_states_mass_mₑ": 2.3, "effective_density_of_conduction_states_at_300_K_per_cm3": 8.6e+19, "conduction_bottom_at": "zone-boundary point k = (0, 1, 0)", "distance_to_the_next_conduction_band_eV": 0.05, "hole_mass_mₑ": 1.2, "hole_masses_by_direction_mₑ": {"at 19° from the normal to the ab plane": 0.67, "at 19° from a": 1.6, "along b": 3.4}, "hole_mass_within_layers_mₑ": 2.0, "hole_density_of_states_mass_mₑ": 2.0, "effective_density_of_valence_states_at_300_K_per_cm3": 6.8e+19, "valence_top_at": "zone-boundary point k = (0, 1, 0)", "distance_to_the_next_valence_band_eV": 0.0}, "structure": {"cell": {"a": 7.346, "b": 12.72, "c": 7.336, "beta": 109.39}, "sites": [["Y", "2a", 0, 0, 0], ["Sc", "2a", 0, 0.333, 0], ["I", "4c", 0.2369, 0.1729, 0.2494], ["I", "4c", 0.2378, 0.3343, 0.7556], ["I", "4c", 0.2433, 0.4912, 0.2467]], "relaxed_in": "r²SCAN+rVV10", "starting_structure": "a guess, made by putting other elements into another crystal's structure, and relaxing or resizing it with learned potentials"}, "ground_state": {"method": "r²SCAN+rVV10", "program": "dft", "energy_above_hull_meV_per_atom": 7, "magnetic_order": "none"}, "notes_on_the_results": {"notes": ["With spin–orbit coupling the valence top is at Γ, so the holes' masses may differ from these."]}, "run_times": {"this_property": ["r²SCAN+rVV10 single point with band energies, 6 runs (8 atoms, 3×3×3 k-mesh): from 10 s (bands at 63 k-points) to 33 s (bands at 296 k-points) on 16 vCPUs, summing to 2.2 min.", "BoltzTraP2, band interpolation and Boltzmann transport (8 atoms, 8 bands, 650 irreducible k-points): 32 s on 4 vCPUs (AMD EPYC).", "Together these used 38 vCPU-minutes."]}}